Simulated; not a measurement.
{"reaction": "ZrF4 + Al(N(CH3)2)3 → Zr(N(CH3)2)F3 + Al(N(CH3)2)2F", "what": "Exchange of ligands in the gas: F on Zr changes places with N(CH3)2 on the Al of Al(N(CH3)2)3.", "about": "One reaction of two uncharged molecules in the gas. The first is a precursor for atomic layer or chemical vapour deposition, a fragment of one or the product of its earlier exchanges, and the other a co-reactant, etchant, by-product or radical that it may meet. Such reactions run where doses overlap, and are only analogues of those on a surface. The reaction was listed by rule, so the same pair may react faster in another way, and its molecules may never have been made. Each is taken as a monomer, though some, such as BH3 and many of Al's, dimerise. Formulas show which atoms are joined, and no multiple bonds.", "method": {"program": "PySCF 2.15.1, in Gaussian basis sets with density fitting. Elements beyond Kr have scalar-relativistic core potentials, and lighter ones no relativity.", "search": "The learned potential OrbMol-v2 searched each molecule's shapes, conformers and spins. It sought the path from random guesses with the bonds half made, and by drawing the free molecules together, and followed each saddle down on both sides. Isomers of one complex are taken to interconvert freely.", "structures": "The lowest few forms of each molecule and the lowest path's saddles were relaxed in ωB97X-D3(BJ), in def2-TZVP with def2-SVP on C and H. So were that path's intermediates, and the reactants' complex and the deepest one where the potential binds them by over 34 kJ/mol, in one whole spin. That functional also gave the harmonic vibrations (by finite differences), the dipoles, the Mayer bond orders and the Hirshfeld charges, whose free atoms are spherical, spin-restricted Hartree–Fock ones.", "energies": "Single points on those structures in def2-TZVPD, with no counterpoise correction. ωB97M-V is the main method, and each molecule has the spin that is lowest in it. Open shells are unrestricted, and so is a singlet saddle, pair's complex or molecule with a partly filled d shell, where ωB97X-D3(BJ) finds that lower. Those states were tested for stability only in that functional, from which the others start. The d⁰ molecules of Cr, Ru and Os were tested too, unless a doubt says otherwise, but are taken as open shells only where all four functionals prefer that by 8 kJ/mol or more, since exact exchange favours it. Other singlet molecules are restricted and untested. r²SCAN has no exact exchange, and usually puts barriers too low. Spin–orbit coupling is left out, but for the levels of free O, OH and halogen atoms, which are from separate first-order PBE0 runs in our DFT code.", "thermal_terms": "Ideal gases at 1 bar, of rigid rotors with unscaled harmonic vibrations, each in one conformer. The entropy of modes under about 100 cm⁻¹ is damped by Grimme's formula. All the methods share these terms.", "rates": "Transition-state theory from the free reactants over each saddle, with Eckart's tunnelling. That is in series with their meeting, as hard spheres 5 Å across, and with the products' parting, by detailed balance with such a meeting (or for a single product, with its falling apart at kT/h). They're forward rates, in the limit of high pressure, with any complex in a steady state. An error of 10 kJ/mol changes one eightfold at 300 °C. The shared entropies' error can be tenfold too, and isn't in the spread."}, "known_errors": ["Against measurements on small molecules, ωB97M-V missed three of our five marks. Its reaction enthalpies are off by 7 kJ/mol on average (8%) in 27 cases with no transition metal, which passed, and by 20 (24%) in 14 with one, which missed. Its 16 rates of abstraction are off threefold on average, which passed. Its 12 other rates are off twentyfold, and their changes between like cases by 106%, which missed. The worst are its only two of transition metals: Ti(NMe2)4 with NH3 is ten million times too slow, for no known reason, and Fe(CO)4 with H2, which changes spin, 20,000 times too fast. Its 20 activation energies are off by 7 kJ/mol (42%), which missed. In that order CCSD(T), which lacks that Ti case, is off by 6%, 16%, elevenfold, eightfold and 21%. Four more cases have no calculated rate. Nearly all the rates are of silanes and germanes, and none is of Mo, W, Ru, Rh or Ir, nor of an exchange between centres, a silylation, an addition to an oxo or a transfer of O.", "In 47 random cases with a rate, most of them small, a separate search from other random starts gave one over ten times higher in 1 (2%), by 300,000 times, and over ten times lower in 2.", "DFT refines only the potential's lowest saddle for a stage, unless that fails. "], "molecules": {"ZrF4": {"spin": "singlet", "reacting_bonds": ["Zr–F 1.90 Å, order 0.92"], "charges_e": ["Zr +1.06"], "dipole_D": 0.01, "symmetry_number": 12}, "Al(N(CH3)2)3": {"spin": "singlet", "reacting_bonds": ["Al–N 1.78 Å, order 1.11"], "charges_e": ["Al +0.58"], "dipole_D": 0.0, "symmetry_number": 6}, "Zr(N(CH3)2)F3": {"spin": "singlet", "reacting_bonds": ["Zr–N 2.00 Å, order 0.99"], "charges_e": ["Zr +0.91"], "dipole_D": 3.06, "symmetry_number": 1}, "Al(N(CH3)2)2F": {"spin": "singlet", "reacting_bonds": ["Al–F 1.66 Å, order 1.05"], "charges_e": ["Al +0.64"], "dipole_D": 2.02, "symmetry_number": 2}}, "reaction_enthalpy_at_298_K_kJ_mol": {"ωB97M-V": -0.6, "PW6B95-D3(BJ)": -5.1, "PBE0-D3(BJ)": -4.7, "r²SCAN-D4": -3.1, "range": "4.5 kJ/mol, of values near zero", "signs": "too near zero to tell"}, "of_which_zero_point_kJ_mol": -0.6, "reaction_entropy_at_298_K_J_mol_K": 42.1, "ωB97M-V_reaction_free_energy_at_1_bar_kJ_mol": {"100 °C": -15.9, "200 °C": -19.6, "300 °C": -23.2, "400 °C": -26.8}, "paths": [{"whole_spin": "singlet", "tries": 88, "path": "The lowest found. A lower one may exist.", "stages": [{"no_barrier": "On the potential the free reactants can fall together into an intermediate with both the old and the new bonds with no barrier. ωB97X-D3(BJ) single points at 20 places on that approach, from +3 to -265 kJ/mol over those molecules in their lowest spins, show none over 4 kJ/mol, though one between two of them wouldn't show, and that functional and basis tend to bind more than ωB97M-V does."}, {"no_barrier": "On the potential the free products can fall together into an intermediate with both the old and the new bonds with no barrier. ωB97X-D3(BJ) single points at 19 places on that approach, from +4 to -256 kJ/mol over those molecules in their lowest spins, show none over 4 kJ/mol, though one between two of them wouldn't show, and that functional and basis tend to bind more than ωB97M-V does."}], "lowest_complexes_found": [{"what": "an intermediate with both the old and the new bonds", "enthalpy_over_the_free_reactants_at_298_K_kJ_mol": {"ωB97M-V": -209.5, "PW6B95-D3(BJ)": -207.9, "PBE0-D3(BJ)": -197.6, "r²SCAN-D4": -198.4, "range": "11.9 kJ/mol, 6% of their mean size", "signs": "agree"}, "entropy_at_298_K_J_mol_K": -176.5, "parting": ["Zr–F 2.26 Å, order 0.29", "Al–N 1.88 Å, order 0.73"], "forming": ["Zr–N 2.37 Å, order 0.42", "Al–F 1.79 Å, order 0.71"], "other_bonds_between_the_two": ["Zr–N 2.38 Å, order 0.41"], "charge_on_the_first_reactants_atoms_e": -0.25}]}], "rates": {"no_saddle": "The methods enter only by the reaction's free energy, so their agreement says nothing of the rate's error.", "°C": [100, 200, 300, 400], "log10_rate_constant_cm3_per_molecule_and_s": {"hard spheres": [-9.6, -9.6, -9.5, -9.5]}, "ωB97M-V_log10_chance_per_collision": [0.0, 0.0, 0.0, 0.0], "ωB97M-V_limited_at_300_°C_by": "the reactants' meeting, so this is only a ceiling, and the need to line up can make the real rate far lower"}, "doubts": ["Some of these results are doubtful; see the notes after them."], "notes_on_the_results": {"doubts": ["At 100 °C and 1 bar a complex's free energy in ωB97M-V is 127 kJ/mol under both the free reactants' and the products'. So once collisions have cooled it the pair can be held there, and the products may come far more slowly than this rate, which counts only free reactants."]}, "run_times": ["search over shapes, conformers and spins, with the learned potential OrbMol-v2, 3 runs (5 to 20 atoms): 18 to 49 s each on 4 vCPUs (AMD EPYC, Intel Xeon).", "ωB97X-D3(BJ) relaxations and vibrations, and single points in four functionals, in PySCF, 3 runs (5 to 20 atoms): 78 to 772 s each on 8 vCPUs (AMD EPYC, Intel Xeon).", "search over shapes, conformers and spins, with the learned potential OrbMol-v2 (28 atoms): 123 s on 16 vCPUs (AMD EPYC).", "ωB97X-D3(BJ) relaxations and vibrations, and single points in four functionals, in PySCF (28 atoms): 1,302 s on 16 vCPUs (AMD EPYC).", "search for a reaction's path, with the learned potential OrbMol-v2 (33 atoms): 1,151 s on 16 vCPUs (Intel Xeon).", "ωB97X-D3(BJ) single points along a path, in PySCF, 2 runs (33 atoms): 897 to 929 s each on 32 vCPUs (AMD EPYC, Intel Xeon).", "ωB97X-D3(BJ) relaxation of a complex, its vibrations, and single points in four functionals, in PySCF (33 atoms): 3,672 s on 32 vCPUs (Intel Xeon)."]}